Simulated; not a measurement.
{"film": "amorphous In–Ti oxide (In:Ti = 5:1)", "defect": "an oxygen vacancy", "series": "Oxygen vacancies in amorphous In–Ti oxide (In:Ti = 5:1), from site to site", "method": "Plane-wave PAW DFT in our DFT code, at the one k-point (¼, ¼, ¼) and at the film's own fixed lattice. r²SCAN found the structures, with the middle of a smooth cutoff at 330 eV in the searches and then at 540 eV. HSE06, DD-PBE0 and HISS are single points at those structures, at 510 eV. DD-PBE0 has 1/ε∞ = 0.24 of exact exchange, by the film's calculated ε∞, and HISS is a double range-separated hybrid. An even number of electrons was relaxed without spin, and then tested for a lower magnetic state in r²SCAN, but in the hybrids' single points only at saddles with a narrow gap, and where Ti has about a fifth or more of r²SCAN's highest filled level. \"HSE06, relaxed\" is no single point, but has each structure converged again in HSE06. At each charge DFT relaxed starting structures about the site, and for a full shell that stayed there a learned potential proposed more. The lowest form at the site was taken, which needn't be the lowest in the cell. Where hops were searched, it then settled, step by step, into any lower minimum that it reaches with its electrons kept, either over less than 0.2 eV or, if that minimum is no hop away, by a way no higher than its lowest hop. Values are for the settled form unless they say otherwise. No search was made for single electrons on one or two Ti ions, which r²SCAN may not hold. A vacancy lies at that O site of the perfect film which is left over when all O are matched to those by the least movement, so it can move while trapped electrons stay on some of the same metals. An ionised one often settles at another site, and its main level then includes that move. Annealing, which wasn't done, would let an ionised one find lower sites and the glass close up further about it, and so raise its levels. Where no other start held two electrons, some moved metals or an O by 1 to 3 Å to make room for them, and how fast such a form arises is unknown. A hop moves an O or H by over 1.5 Å to another site, or changes what an H is bonded to. It keeps any trapped electrons at every minimum and saddle on its way, and in r²SCAN has a barrier back of at least 0.15 eV. Its barrier is r²SCAN's highest saddle over the start, with no zero-point energy or correction for images. Where it has several, those within 0.1 eV of that one were tested too, and some lower ones, as where its prefactor is large. Its rate adds the waiting time over any of them that lengthens the wait by a quarter or more in some method. An untested one may still be the slowest. A rate is along that one way, and counts no time in any minimum but the start. A hop's end may fall further. A single hop may be undone, so these aren't the activation energies of diffusion. Climbing-image nudged elastic bands (NEBs) ran towards the likeliest neighbouring minima. A saddle was sought at each hump, and any that converged was relaxed down both sides, until saddles, or NEBs with no hump, joined the two ends, or a few rounds had run. The lowest hops found are given, with each sort of end in turn. Rates are from harmonic transition-state theory with quantum modes and no thermal expansion, times Skodje and Truhlar's tunnelling factor for a parabolic barrier. A prefactor is one saddle's rate divided by exp(−barrier/kT), so it includes the zero-point energy, which the barrier leaves out. Every method's rate has r²SCAN's prefactor, in which any other mode within 15 cm⁻¹ of zero counts as 15. The modes are the whole cell's, at the lower cutoff. Structures and charges are r²SCAN's. A metal counts as bonded to O and to H within 2.65 and 2.45 Å for In and 2.55 and 2.3 Å for Ti. A bond to O is broken or made if it passes that by 0.15 Å on both sides. Coordinates are in Å from the O, the vacant site, the H or the middle of two H.", "film's_making": "The film is modelled by 6 cubic and periodic cells of 155 atoms, with no surface and no hydrogen of their own. They're fully oxidised (In at +3, Ti at +4), so no cation dopes them, and they have no carriers. A learned potential cooled each from a melt, at 30 K/ps from 1,900 to 700 K, at no pressure. Its cations began mixed at random, and cells so small can't show whether they would separate. 1 more of this film's cells was dropped for beginning to crystallise. r²SCAN relaxed the cells to zero pressure, though a cube keeps a shear stress, mostly of 1 to 2 GPa, and aged them: it put a vacancy (neutral, and +2) or a proton at each O, or a hydride beside each metal atom, relaxed, undid that and relaxed again, and kept forms that were over 0.04 eV lower with no O–O or metal–metal bond. A wider search can still find lower ones. A sputtered or ALD film isn't made so, and its structure may differ.", "known_errors": "A random sample of defects was repeated, across some tens of amorphous oxides of In or Sn with various other cations. At the same structures, 55 r²SCAN barriers differed in VASP by 0.04 eV (root mean square; 5% of their mean). Against the RPA at the same structures, 227 barriers differed by 14% of their mean in r²SCAN, 8% in HSE06, 7% in DD-PBE0 and 18% in HISS (root mean squares). On average r²SCAN's were 7% lower, and HISS's 7% higher. The following tests are of the same methods in amorphous In–Ga–Zn oxides, and not in this film. At 34 sites r²SCAN's search was repeated with twice the effort and another seed. Of their 50 lowest barriers, 37 stayed within 0.05 eV. The rest moved by a median of 24%, and three several-fold, mostly as the defect began in another form. At the full cutoff and with opposite finite differences, 12 hops' r²SCAN prefactors moved by 0.08 of a decade (root mean square; 20%), but the harmonic approximation itself wasn't tested. Converged again in cells eight times as large, in r²SCAN at the lower cutoff, 61 barriers moved by 0.10 eV (root mean square; 12% of their mean), and most where the defect rearranges the film widely. Nine more had saddles whose filled level lay over r²SCAN's conduction edge or within 0.3 eV of it, and at least four of those ionised. Even with their electrons kept at the defect, the nine fell by 25% on average (17% in HSE06 at those structures), and two by over 75%. ", "lab_check": "Nothing that this method gives for defects in this film has been checked against measurements. Against six measured amorphous oxides with Sn or Mg, HSE06's gaps were on average 31% too narrow, and HISS's and DD-PBE0's 12 and 15% off (root mean squares). What follows is of the same method in oxides of In, Ga and Zn alone. We found no measured barrier or rate that is known to be this defect's, so these values are unchecked. Models of films' anneals and transistors' drift that were built on like calculations have missed their tests against measurements.", "cell": {"atoms": "In50 Ti10 O95", "side_Å": 12.73, "film's_density_g/cm³": 6.37}, "site": "cell 2, site 141 (In4), an O that was chosen at random, apart from its cell's others", "charges": [{"charge": "+2", "start": {"vacant_O_site_in_the_perfect_film": {"its_metals_(and_how_many_O_each_has)": "In at 2.12 Å (6 O), In at 2.22 Å (6 O), In at 2.23 Å (6 O), In at 2.29 Å (5 O)", "Bader_charge_e": -1.29, "electron's_potential_energy_over_the_mean_at_O_eV": 0.15}}, "search": "14 relaxations at neighbouring places, 23 NEBs and 27 saddles", "hops": [{"hop": "the vacancy moves", "saddles_on_the_way": 1, "at_the_highest": "a rearrangement on the way", "film's_change": {"furthest_move": "O by 2.14 Å", "move_over_0.5_Å": "7 O and 2 In", "bonds_broken": "5 In–O and 1 Ti–O", "bonds_made": "6 In–O and 2 Ti–O"}, "saddle": {"its_unstable_mode_moves_most": "O", "moving_O's_metals": "In at 2.07 Å (4 O), In at 2.13 Å (6 O)", "atoms_within_3.5_Å_of_the_moving_O_xyz": "O 0.00 0.00 0.00; In -1.69 1.18 0.00; In 2.03 -0.58 0.28; Ti -1.56 -1.58 1.36; O 2.09 -0.82 -1.90; In 0.85 0.58 -2.83; O 1.53 -0.80 2.50; O -2.72 0.04 1.35; In 1.32 2.80 -0.36; O -2.03 -2.32 -0.45; O -0.15 -2.79 1.42; O -0.89 3.01 0.17; O -2.74 0.64 -1.68; O -0.47 -1.08 -3.14; O 3.02 1.49 -0.30", "imaginary_wavenumber_cm⁻¹": 170}, "end": {"metals_about_the_emptied_site": "In2Ti"}, "end_over_the_start_eV": {"r²SCAN": -0.18, "HSE06": -0.2, "DD-PBE0": -0.2, "HISS": -0.18}, "barrier_eV": {"r²SCAN": 0.54, "HSE06": 0.56, "DD-PBE0": 0.56, "HISS": 0.63}, "barrier's_range_across_methods": {"eV": 0.09, "percent_of_their_mean": 15}, "zero-point_change_eV": -0.06, "rates": {"100 °C": {"prefactor_THz": 250.0, "log10_of_the_rate_per_second": {"r²SCAN": 7.0, "HSE06": 6.8, "DD-PBE0": 6.8, "HISS": 5.9}, "range_in_decades": 1.2}, "250 °C": {"prefactor_THz": 220.0, "log10_of_the_rate_per_second": {"r²SCAN": 9.1, "HSE06": 8.9, "DD-PBE0": 8.9, "HISS": 8.3}, "range_in_decades": 0.8}, "400 °C": {"prefactor_THz": 210.0, "log10_of_the_rate_per_second": {"r²SCAN": 10.2, "HSE06": 10.1, "DD-PBE0": 10.1, "HISS": 9.6}, "range_in_decades": 0.6}}}, {"hop": "the vacancy moves", "saddles_on_the_way": 1, "film's_change": {"furthest_move": "O by 1.99 Å", "move_over_0.5_Å": "4 O and 1 In", "bonds_broken": "5 In–O and 1 Ti–O", "bonds_made": "5 In–O and 1 Ti–O"}, "saddle": {"its_unstable_mode_moves_most": "O", "moving_O's_metals": "In at 1.98 Å (5 O), In at 2.01 Å (5 O)", "atoms_within_3.5_Å_of_the_moving_O_xyz": "O 0.00 0.00 0.00; In 1.09 -0.38 1.61; In -0.53 0.83 -1.75; O 1.86 1.85 0.87; O -1.74 -0.93 -2.07; In -0.02 2.87 0.73; In 2.30 -0.72 -1.82; O 0.60 2.68 -1.42; O 0.87 -2.51 1.62; O -3.00 -0.16 0.95; O 0.68 -0.04 -3.21", "imaginary_wavenumber_cm⁻¹": 175}, "end": {"metals_about_the_emptied_site": "In4"}, "end_over_the_start_eV": {"r²SCAN": -0.21, "HSE06": -0.22, "DD-PBE0": -0.22, "HISS": -0.2}, "barrier_eV": {"r²SCAN": 0.69, "HSE06": 0.76, "DD-PBE0": 0.76, "HISS": 0.88}, "barrier's_range_across_methods": {"eV": 0.19, "percent_of_their_mean": 25}, "zero-point_change_eV": -0.04, "rates": {"100 °C": {"prefactor_THz": 190.0, "log10_of_the_rate_per_second": {"r²SCAN": 5.0, "HSE06": 3.9, "DD-PBE0": 4.0, "HISS": 2.4}, "range_in_decades": 2.6}, "250 °C": {"prefactor_THz": 170.0, "log10_of_the_rate_per_second": {"r²SCAN": 7.6, "HSE06": 6.9, "DD-PBE0": 6.9, "HISS": 5.8}, "range_in_decades": 1.9}, "400 °C": {"prefactor_THz": 160.0, "log10_of_the_rate_per_second": {"r²SCAN": 9.1, "HSE06": 8.5, "DD-PBE0": 8.5, "HISS": 7.6}, "range_in_decades": 1.4}}, "notes": ["At the saddle, relaxing in HSE06 led to another structure, with a move of 0.6 Å, so that has no value."]}, {"hop": "the vacancy moves", "saddles_on_the_way": 1, "film's_change": {"furthest_move": "O by 2.20 Å", "move_over_0.5_Å": "5 O and 1 In", "bonds_broken": "3 In–O and 1 Ti–O", "bonds_made": "4 In–O and 1 Ti–O"}, "saddle": {"its_unstable_mode_moves_most": "O", "moving_O's_metals": "In at 2.05 Å (5 O), In at 2.06 Å (5 O), In at 2.42 Å (6 O)", "atoms_within_3.5_Å_of_the_moving_O_xyz": "O 0.00 0.00 0.00; In -0.99 1.80 0.07; In -0.01 -1.88 0.83; In -0.96 -0.48 -2.17; O -0.07 1.52 -2.12; O -0.08 -2.26 -1.36; In 2.60 0.20 1.28; O -0.74 1.90 2.10; O 1.76 -1.46 2.02; In 2.01 1.79 -1.86; O 2.38 -0.17 -2.41", "imaginary_wavenumber_cm⁻¹": 131}, "end": {"metals_about_the_emptied_site": "In4"}, "end_over_the_start_eV": {"r²SCAN": 0.47, "HSE06": 0.49, "DD-PBE0": 0.49, "HISS": 0.55}, "barrier_eV": {"r²SCAN": 0.78, "HSE06": 0.84, "DD-PBE0": 0.84, "HISS": 0.98}, "barrier's_range_across_methods": {"eV": 0.2, "percent_of_their_mean": 23}, "zero-point_change_eV": -0.04, "rates": {"100 °C": {"prefactor_THz": 30.0, "log10_of_the_rate_per_second": {"r²SCAN": 2.9, "HSE06": 2.1, "DD-PBE0": 2.1, "HISS": 0.2}, "range_in_decades": 2.7}, "250 °C": {"prefactor_THz": 28.0, "log10_of_the_rate_per_second": {"r²SCAN": 5.9, "HSE06": 5.3, "DD-PBE0": 5.4, "HISS": 4.0}, "range_in_decades": 1.9}, "400 °C": {"prefactor_THz": 27.0, "log10_of_the_rate_per_second": {"r²SCAN": 7.6, "HSE06": 7.1, "DD-PBE0": 7.1, "HISS": 6.1}, "range_in_decades": 1.5}}}], "notes": ["At the start, relaxing in HSE06 led to another structure, with a move of 0.5 Å, so that has no value."]}, {"charge": "0", "start": {"vacant_O_site_in_the_perfect_film": {"its_metals_(and_how_many_O_each_has)": "In at 2.12 Å (6 O), In at 2.22 Å (6 O), In at 2.23 Å (6 O), In at 2.29 Å (5 O)", "Bader_charge_e": -1.29, "electron's_potential_energy_over_the_mean_at_O_eV": 0.15}, "trapped_electrons": {"of_the_highest_filled_level": "In with 4 O has 23% (and gains 0.65 e), In with 5 O has 13% (and gains 0.36 e)", "closest_of_those_metals": "In–In at 2.78 Å, against 3.19 in the perfect film"}}, "search": "15 relaxations at neighbouring places, 13 NEBs and 16 saddles", "ionising": "It can give electrons to the conduction band. In r²SCAN the lowest such way found has its top 0.04 eV over the start. That is only an upper bound, and has no rate, since the band lies well over its true edge at this k-point.", "hops": "None with a converged saddle and its electrons trapped all the way was found within about 3.5 eV, which doesn't show that there is none.", "notes": ["The search went on past any minimum in which its electrons stayed on the same two metals, or in the same lone pair of a Sn, Sb or Ge, and counted that as its own site."]}], "note_on_the_runs": "A run of rough relaxations has up to four, with the time of all and the steps of the longest.", "run_times": ["rough r²SCAN relaxations of a search, in our DFT code, 8 runs (154 atoms): 232 to 1,478 s each on 4 vCPUs (AMD EPYC, Intel Xeon).", "rough r²SCAN bands, with their saddles and descents, in our DFT code, 36 runs (154 atoms): 209 to 7,252 s each on 4 vCPUs (AMD EPYC, Intel Xeon).", "r²SCAN saddle search and single point, in our DFT code, 4 runs (154 atoms): 304 to 508 s each on 8 vCPUs (AMD EPYC, Intel Xeon).", "single points in HSE06, DD-PBE0, HISS, with the search for lower states, in our DFT code, 6 runs (154 atoms): 41 to 57 s each on one H100.", "HSE06 saddle search and single point, in our DFT code, 3 runs (154 atoms): 30 to 55 s each on one H100.", "r²SCAN relaxation and single point, in our DFT code, 3 runs (154 atoms): 290 to 437 s each on 8 vCPUs (AMD EPYC, Intel Xeon).", "HSE06 relaxation and single point, in our DFT code, 3 runs (154 atoms): 22 to 26 s each on one H100.", "the whole cell's rough r²SCAN force constants, by finite differences, in our DFT code, 4 runs (154 atoms): 159 to 172 s each on one H100."]}